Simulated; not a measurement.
{"series": "Knocking Ga, kicked with any ligands of its own, off bare amorphous InGaZnO₄, along the normal, after a modification (added HCl)", "what_changes": "the coverage, and with it the site", "about": "These values are gathered from the members' own records, and the series may have further members that aren't given here. A pair of members is compared in the methods that have both. The methods disagree on it if two put it in opposite orders, each by more than any stated margin, and it's otherwise too close to tell if one is within that margin. Signs are counted likewise. A percentage is null where the mean size is within the margin. Agreement between methods doesn't show that they're right.", "quantities": [{"quantity": "the frozen removal energy, in eV", "methods_and_checks": ["In VASP, on few k-points. The energy to take the kicked atoms far away with every atom frozen, theirs and the slab's, as single points on the r²SCAN structure. The slab and the free atoms are each neutral, and each the lowest that a few starting spins led to. The other methods start from r²SCAN's electronic states, and only rVV10 has long-range dispersion. Nothing relaxes, so it's more than a desorption energy. It can't be measured."], "members": [{"member": "none: Ga from atom 80, with 4 bonds to O", "r²SCAN": 11.96, "r²SCAN+rVV10": 12.16, "PBEsol": 12.07, "RPBE": 10.29, "HSE06": 12.18}, {"member": "2 in the cell, or 1.7 per nm²: GaCl from atom 93, with 3 bonds to O", "note": "Its own record lists doubts.", "r²SCAN": 7.75, "r²SCAN+rVV10": 8.06, "PBEsol": 7.69, "RPBE": 6.16, "HSE06": 7.76}, {"member": "9 in the cell, or 7.7 per nm²: Ga from atom 91, with 5 bonds to Cl and O", "note": "Its own record lists doubts.", "r²SCAN": 12.43, "r²SCAN+rVV10": 12.66, "PBEsol": 12.37, "RPBE": 10.6, "HSE06": 12.75}, {"member": "14 in the cell, or 12.0 per nm²: Ga(OH₂) from atom 92, with 4 bonds to O", "note": "Its own record lists doubts.", "r²SCAN": 14.37, "r²SCAN+rVV10": 14.76, "PBEsol": 14.04, "RPBE": 11.94, "HSE06": 14.66}], "agreement": {"margin": 0.1, "all methods": {"on_each_member's_sign": {"agree": 4, "disagree": 0}, "on_each_pair's_order": {"agree": 6, "disagree": 0}}, "r²SCAN+rVV10 against r²SCAN": {"on_each_member's_sign": {"agree": 4, "disagree": 0}, "on_each_pair's_order": {"agree": 6, "disagree": 0}, "mean_difference": 0.283, "mean_absolute_difference_as_percent_of_the_mean_size": 2.4, "mean_absolute_difference_in_changes_between_members_as_percent_of_their_mean_size": 3.2}, "PBEsol against r²SCAN": {"on_each_member's_sign": {"agree": 4, "disagree": 0}, "on_each_pair's_order": {"agree": 6, "disagree": 0}, "mean_difference": -0.085, "mean_absolute_difference_as_percent_of_the_mean_size": 1.2, "mean_absolute_difference_in_changes_between_members_as_percent_of_their_mean_size": 6.5}, "RPBE against r²SCAN": {"on_each_member's_sign": {"agree": 4, "disagree": 0}, "on_each_pair's_order": {"agree": 6, "disagree": 0}, "mean_difference": -1.88, "mean_absolute_difference_as_percent_of_the_mean_size": 16.2, "mean_absolute_difference_in_changes_between_members_as_percent_of_their_mean_size": 13.2}, "HSE06 against r²SCAN": {"on_each_member's_sign": {"agree": 4, "disagree": 0}, "on_each_pair's_order": {"agree": 6, "disagree": 0}, "mean_difference": 0.21, "mean_absolute_difference_as_percent_of_the_mean_size": 1.8, "mean_absolute_difference_in_changes_between_members_as_percent_of_their_mean_size": 4.9}}}]}